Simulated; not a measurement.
{"series": "Single impacts of Ar at 50 eV on a rearranged form of amorphous SiO₂ with F, along the normal", "what_changes": "the aim", "about": "These values are gathered from the members' own records, and the series may have further members that aren't given here. A pair of members is compared in the methods that have both. The methods disagree on it if two put it in opposite orders, each by more than any stated margin, and it's otherwise too close to tell if one is within that margin. Signs are counted likewise. A percentage is null where the mean size is within the margin. Agreement between methods doesn't show that they're right.", "quantities": [{"quantity": "the share of its energy that the projectile takes away, in %", "methods_and_checks": ["Each value is from one trajectory of a neutral atom into a slab at rest, by Born–Oppenheimer dynamics in VASP in the functional that is named. It hasn't been checked against measurements. The periodic cells are small, which can change what leaves and the damage. Such cells were tested against much larger ones with Ar, on a learned potential. Where either cell lost an atom off its top, both lost as many in about 70%. The counts of broken bonds differed by 28% of their mean. Bonds are judged by distance."], "members": [{"member": "a point 0.1 Å from the highest Si atom", "note": "In r²SCAN: The Ar is reflected, and keeps 5.66 eV (11.3% of its energy). Nothing else leaves within 311 fs. Once relaxed, atoms of the slab that have moved by over 1 Å: 1 Si, 3 O and 3 F (the deepest began 2.0 Å beneath the host's top). The furthest move is 8.97 Å. Bonds between its remaining atoms that are broken: 1 Si–F. New ones: 1 Si–O and 1 Si–F (1.69 to 1.73 Å).", "r²SCAN": 11.3}, {"member": "a point 0.1 Å from the highest atom, which is F", "note": "In r²SCAN: The Ar is reflected, and keeps 0.96 eV (1.9% of its energy). Nothing else leaves within 658 fs. Once relaxed, atoms of the slab that have moved by over 1 Å: 1 Si and 1 F (the deepest began 0.4 Å beneath the host's top). The furthest move is 9.86 Å. Bonds between its remaining atoms that are broken: 1 Si–F. New ones: 1 Si–F and 1 Si–O (1.70 to 1.83 Å). Its own record lists a doubt.", "r²SCAN": 1.9}, {"member": "a point 0.1 Å from the middle of the widest gap between the top atoms", "note": "In r²SCAN: The Ar is still trapped at the end, and once relaxed lies 5.8 Å beneath the host's top, 2.42 Å from the nearest O. Nothing leaves within 553 fs. Once relaxed, the slab's remaining atoms are within 0.9 Å of their places, and no bond between them is broken or new. Its own record lists a doubt.", "r²SCAN": 0.0}, {"member": "point 1 of an evenly scattered sequence", "note": "In r²SCAN: The Ar hasn't left by the end, when it's 0.3 Å beneath the host's top, with 0.4 eV of kinetic energy. Nothing leaves within 290 fs. The impact reaches the slab's back, so the slab wasn't relaxed. Its own record lists a doubt."}, {"member": "point 2 of an evenly scattered sequence", "note": "In r²SCAN: The Ar hasn't left by the end, when it's 0.4 Å beneath the host's top, with 0.2 eV of kinetic energy. Once relaxed it lies 0.2 Å beneath the host's top, 3.33 Å from the nearest O. Nothing leaves within 700 fs. Once relaxed, atoms of the slab that have moved by over 1 Å: 1 Si, 1 O and 1 F (the deepest began 1.5 Å beneath the host's top). The furthest move is 6.11 Å. Bonds between its remaining atoms that are broken: 1 Si–O and 1 Si–F. New ones: 1 Si–F (1.58 Å). Its own record lists a doubt."}]}, {"quantity": "the projectile's greatest depth beneath the host's highest atom, in Å", "methods_and_checks": ["Each value is from one trajectory of a neutral atom into a slab at rest, by Born–Oppenheimer dynamics in VASP in the functional that is named. It hasn't been checked against measurements."], "members": [{"member": "a point 0.1 Å from the highest Si atom", "r²SCAN": -0.66}, {"member": "a point 0.1 Å from the highest atom, which is F", "note": "Its own record lists a doubt.", "r²SCAN": 3.98}, {"member": "a point 0.1 Å from the middle of the widest gap between the top atoms", "note": "Its own record lists a doubt.", "r²SCAN": 6.67}, {"member": "point 1 of an evenly scattered sequence", "note": "Its own record lists a doubt.", "r²SCAN": 1.67}, {"member": "point 2 of an evenly scattered sequence", "note": "Its own record lists a doubt.", "r²SCAN": 5.19}]}, {"quantity": "the greatest kinetic energy of any of the slab's atoms, in eV", "methods_and_checks": ["Each value is from one trajectory of a neutral atom into a slab at rest, by Born–Oppenheimer dynamics in VASP in the functional that is named. It hasn't been checked against measurements."], "members": [{"member": "a point 0.1 Å from the highest Si atom", "r²SCAN": 18.92}, {"member": "a point 0.1 Å from the highest atom, which is F", "note": "Its own record lists a doubt.", "r²SCAN": 27.41}, {"member": "a point 0.1 Å from the middle of the widest gap between the top atoms", "note": "Its own record lists a doubt.", "r²SCAN": 10.28}, {"member": "point 1 of an evenly scattered sequence", "note": "Its own record lists a doubt.", "r²SCAN": 28.26}, {"member": "point 2 of an evenly scattered sequence", "note": "Its own record lists a doubt.", "r²SCAN": 14.1}]}, {"quantity": "the potential energy at the step with the greatest force on the projectile, in eV", "methods_and_checks": ["Single points in VASP on structures from one r²SCAN trajectory for each member, counted from the slab at rest and the projectile far away. All the methods share those structures, and what an impact leaves is partly chance, so their agreement doesn't make a jump between members a trend. No such energy has been checked against a measurement."], "members": [{"member": "a point 0.1 Å from the highest Si atom", "r²SCAN": 15.69, "r²SCAN+rVV10": 15.58, "PBEsol": 15.01, "RPBE": 16.12}, {"member": "a point 0.1 Å from the highest atom, which is F", "note": "Its own record lists a doubt.", "r²SCAN": 19.88, "r²SCAN+rVV10": 19.8, "PBEsol": 19.1, "RPBE": 20.05}, {"member": "a point 0.1 Å from the middle of the widest gap between the top atoms", "note": "Its own record lists a doubt.", "r²SCAN": 20.74, "r²SCAN+rVV10": 20.49, "PBEsol": 19.52, "RPBE": 21.0}, {"member": "point 1 of an evenly scattered sequence", "note": "Its own record lists a doubt.", "r²SCAN": 15.85, "r²SCAN+rVV10": 15.71, "PBEsol": 15.05, "RPBE": 16.11}, {"member": "point 2 of an evenly scattered sequence", "note": "Its own record lists a doubt.", "r²SCAN": 13.89, "r²SCAN+rVV10": 13.82, "PBEsol": 13.34, "RPBE": 14.16}], "agreement": {"margin": 0.2, "all methods": {"on_each_member's_sign": {"agree": 5, "disagree": 0}, "on_each_pair's_order": {"agree": 9, "disagree": 0, "too_close_to_tell": 1}}, "r²SCAN+rVV10 against r²SCAN": {"on_each_member's_sign": {"agree": 5, "disagree": 0}, "on_each_pair's_order": {"agree": 9, "disagree": 0, "too_close_to_tell": 1}, "mean_difference": -0.13, "mean_absolute_difference_as_percent_of_the_mean_size": 0.8, "mean_absolute_difference_in_changes_between_members_as_percent_of_their_mean_size": 2.3}, "PBEsol against r²SCAN": {"on_each_member's_sign": {"agree": 5, "disagree": 0}, "on_each_pair's_order": {"agree": 9, "disagree": 0, "too_close_to_tell": 1}, "mean_difference": -0.806, "mean_absolute_difference_as_percent_of_the_mean_size": 4.7, "mean_absolute_difference_in_changes_between_members_as_percent_of_their_mean_size": 8.2}, "RPBE against r²SCAN": {"on_each_member's_sign": {"agree": 5, "disagree": 0}, "on_each_pair's_order": {"agree": 9, "disagree": 0, "too_close_to_tell": 1}, "mean_difference": 0.278, "mean_absolute_difference_as_percent_of_the_mean_size": 1.6, "mean_absolute_difference_in_changes_between_members_as_percent_of_their_mean_size": 3.0}}}, {"quantity": "the lasting energy of the relaxed slab and of all that left it, in eV", "methods_and_checks": ["Single points in VASP on structures from one r²SCAN trajectory for each member, counted from the slab at rest and the projectile far away. All the methods share those structures, and what an impact leaves is partly chance, so their agreement doesn't make a jump between members a trend. No such energy has been checked against a measurement. The periodic cells are small, which can change what leaves and the damage. Such cells were tested against much larger ones with Ar, on a learned potential. Where either cell lost an atom off its top, both lost as many in about 70%. The counts of broken bonds differed by 28% of their mean. Bonds are judged by distance."], "members": [{"member": "a point 0.1 Å from the highest Si atom", "r²SCAN": 6.25, "r²SCAN+rVV10": 6.05, "PBEsol": 5.8, "RPBE": 6.63}, {"member": "a point 0.1 Å from the highest atom, which is F", "note": "Its own record lists a doubt.", "r²SCAN": 4.41, "r²SCAN+rVV10": 4.36, "PBEsol": 3.94, "RPBE": 4.04}, {"member": "a point 0.1 Å from the middle of the widest gap between the top atoms", "note": "Its own record lists a doubt.", "r²SCAN": 3.67, "r²SCAN+rVV10": 3.54, "PBEsol": 3.31, "RPBE": 4.06}, {"member": "point 1 of an evenly scattered sequence", "note": "The impact reaches the slab's back, so the slab wasn't relaxed. Its own record lists a doubt."}, {"member": "point 2 of an evenly scattered sequence", "note": "Its own record lists a doubt.", "r²SCAN": 2.98, "r²SCAN+rVV10": 2.96, "PBEsol": 2.96, "RPBE": 2.54}], "agreement": {"margin": 0.3, "all methods": {"on_each_member's_sign": {"agree": 4, "disagree": 0}, "on_each_pair's_order": {"agree": 5, "disagree": 0, "too_close_to_tell": 1}}, "r²SCAN+rVV10 against r²SCAN": {"on_each_member's_sign": {"agree": 4, "disagree": 0}, "on_each_pair's_order": {"agree": 6, "disagree": 0}, "mean_difference": -0.1, "mean_absolute_difference_as_percent_of_the_mean_size": 2.3, "mean_absolute_difference_in_changes_between_members_as_percent_of_their_mean_size": 5.9}, "PBEsol against r²SCAN": {"on_each_member's_sign": {"agree": 4, "disagree": 0}, "on_each_pair's_order": {"agree": 6, "disagree": 0}, "mean_difference": -0.325, "mean_absolute_difference_as_percent_of_the_mean_size": 7.5, "mean_absolute_difference_in_changes_between_members_as_percent_of_their_mean_size": 13.6}, "RPBE against r²SCAN": {"on_each_member's_sign": {"agree": 4, "disagree": 0}, "on_each_pair's_order": {"agree": 5, "disagree": 0, "too_close_to_tell": 1}, "mean_difference": -0.01, "mean_absolute_difference_as_percent_of_the_mean_size": 9.1, "mean_absolute_difference_in_changes_between_members_as_percent_of_their_mean_size": 30.7}}}]}